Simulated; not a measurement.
{"formula": "Ba3YIrO6", "space_group": "R-3c", "property": "orbital make-up of the electronic states", "method": {"name": "r²SCAN, with Löwdin's projections of the states", "program": "our DFT code", "known_error": "In our tests on 61 crystals, our DFT code and VASP agreed within 0.05 eV on a centre and 1 point on a share nine times in ten, but another choice of orbitals often changes a share by 10 to 60% of itself, and typically moves a centre by 0.1 eV, or by 0.3 for an early metal's d and 0.7 for a metal's p."}, "notes": ["Our DFT code projects the states on free atoms' orbitals, made orthogonal by Löwdin's method, and our own script averages over energy, so counts and shares are approximate.", "A shell's centre is the mean energy of the middle 80% of its filled states, over all its element's atoms, and its marks are the means around their 10% and 90% points. Its count includes its share of the bonds, so a formally empty shell has one too.", "What a shell has below the lowest energy that is counted, as in the 2s bands of N, O and F, is left out, so its count can be short.", "Energies are from the valence-band top, and states are counted down to −12 eV, or −17 for Ba 5p. A shell may have gaps between its marks, so its centre is a mean and needn't be a level. Weight in a distant band can pull a mark far out, and the centre too.", "The shares of the highest filled and the lowest empty state are means over any states that are degenerate with them. Those within 0.3 eV can differ, since a flatter band nearby can outweigh that state.", "The rest of the states lies in shells that aren't named, such as most elements' outer s, or in no orbital, as between the atoms. Most metals' empty p shells aren't projected on, so their neighbours' counts and shares take in part of that weight.", "The empty d shell of Ba is projected on for the shares, and not for the counts.", "The d shells of Ba and Y are wide enough to take in part of the neighbours' states, so their weight in the filled states can be too high.", "These states are calculated without spin–orbit coupling, which would split Ba 5p and Ir 5d.", "The remaining notes are on the crystal's structure and ground state.", "In our tests on compounds of Rh, Ir, Pd, Pt or Au with oxygen or a halogen, the gap in r²SCAN was typically 30 to 50% narrower than HSE06's, which may itself be too wide.", "With spin–orbit coupling a gap in r²SCAN is usually too narrow, so it needn't be nearer the real one than the gap without."], "values": {"filled_shells": {"Ba 5p": {"electrons_per_atom": 5.8, "centre_eV": -12.16, "lower_mark_eV": -12.6, "upper_mark_eV": -10.9}, "Y 4d": {"electrons_per_atom": 1.3, "centre_eV": -3.59, "lower_mark_eV": -5.3, "upper_mark_eV": -1.4}, "Ir 5d": {"electrons_per_atom": 7.1, "centre_eV": -2.33, "lower_mark_eV": -5.1, "upper_mark_eV": -0.1}, "O 2p": {"electrons_per_atom": 5.1, "centre_eV": -3.24, "lower_mark_eV": -5.0, "upper_mark_eV": -1.7}}, "shares_within_0.3_eV_of_the_valence_band_top_percent": {"Ir 5d": 61, "O 2p": 31, "Ba 5d": 4, "Y 4d": 1, "the rest": 2}, "shares_within_0.3_eV_of_the_conduction_band_bottom_percent": {"Ba 5d": 57, "Y 4d": 17, "O 2p": 12, "Ir 5d": 8, "the rest": 6}, "shares_of_the_highest_filled_state_percent": {"Ir 5d": 62, "O 2p": 33, "Ba 5d": 2, "Y 4d": 1, "the rest": 3}, "shares_of_the_lowest_empty_state_percent": {"Ba 5d": 58, "Y 4d": 22, "O 2p": 14, "Ir 5d": 1, "the rest": 5}}, "structure": {"cell": {"a": 10.286, "c": 11.64}, "sites": [["Ba", "18e", 0.3675, 0, 0.25], ["Y", "6a", 0, 0, 0.25], ["Ir", "6b", 0, 0, 0], ["O", "36f", 0.0184, 0.1684, 0.3857]], "relaxed_in": "r²SCAN", "starting_structure": "a guess, made by putting other elements into another crystal's structure, and relaxing or resizing it with learned potentials"}, "ground_state": {"method": "r²SCAN", "program": "our DFT code", "energy_above_hull_meV_per_atom": 0, "magnetic_order": "none"}, "notes_on_the_results": {"notes": ["The highest energy at which Ba 5p holds most of the states is −11.66 eV, and the next band begins 5.80 eV above that."]}, "run_times": {"this_property": ["Our DFT code, r²SCAN single point with density of states, 2 runs (22 atoms, 4×4×4 k-mesh, 8×8×8 k-mesh for the density of states): 31 to 34 s each on 16 vCPUs (AMD EPYC).", "Of these, the runs added for the analysis of the shells (methods run: r²SCAN) used 8.3 vCPU-minutes.", "Of these, the runs added for the analysis of the band edges (methods run: r²SCAN) used 9.1 vCPU-minutes.", "A calculation may also rest on runs that weren't added for it."]}}